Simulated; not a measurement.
{"material": "amorphous Si₇₀Ta₃₀ oxide", "family": "silicate, aluminate and oxynitride glasses", "design": {"Al": 0, "Mg": 0, "Sr": 0, "La": 0, "Y": 0, "Sc": 0, "Ta": 30, "Ti": 0, "nitrogen": 0}, "nominal_atomic_percent": {"Si": 22.22, "Ta": 9.52, "O": 68.25}, "method": "One small cell of this glass, which a learned potential quenched from the melt. r²SCAN in the DFT code relaxed the atoms without spin, in a cell whose volume the potential had set, and HSE06 was run on the result. A gap lies between a cell's highest filled and lowest empty levels at Γ, so tail and defect states count. The formation energy is from the elements' crystals and O₂ and N₂ molecules, with no correction. The quench is many orders of magnitude faster than any real melt's, and the glass has no hydrogen or pores, so a deposited film may be denser or lighter. This composition may crystallise or unmix when it is really melted.", "check_against_measurements": "None of these values has been checked against measurements.", "atoms_in_the_cell": {"O": 56, "Si": 18, "Ta": 8}, "shows_crystalline_order": false, "formation_energy_ev_per_atom": -2.926, "r2scan_gap_ev": 3.804, "hse06_gap_ev": 4.89, "relaxation": {"converged": true, "steps": 11, "energy_change_ev": -0.267, "largest_force_left_ev_per_angstrom": 0.055}, "structure_from_the_learned_potential": {"cubic_cell_side_angstrom": 10.883, "positions_angstrom": {"O": [[1.675, 0.323, 3.725], [6.112, 2.892, 2.541], [6.94, 9.303, 10.137], [4.602, 8.135, 9.482], [9.303, 0.394, 7.076], [6.672, 3.269, 0.002], [0.436, 0.433, 1.303], [7.033, 0.58, 8.681], [4.187, 2.043, 9.078], [3.702, 4.849, 9.634], [9.32, 3.124, 1.615], [8.458, 6.353, 6.884], [6.024, 3.783, 8.332], [2.509, 4.056, 7.414], [4.981, 8.34, 4.769], [3.49, 10.449, 8.608], [8.322, 8.856, 7.684], [7.691, 0.802, 0.267], [1.42, 8.596, 9.085], [6.083, 7.186, 0.496], [0.713, 2.769, 0.224], [3.633, 6.073, 4.538], [3.078, 6.622, 7.809], [3.701, 4.045, 2.955], [7.807, 0.886, 2.789], [8.158, 6.677, 2.022], [0.207, 0.857, 9.504], [2.772, 2.174, 5.369], [4.17, 2.885, 0.746], [8.729, 5.628, 4.371], [1.443, 4.412, 5.017], [0.58, 2.471, 6.73], [8.789, 8.212, 4.064], [1.121, 5.528, 9.203], [5.622, 9.698, 6.864], [7.002, 6.997, 8.95], [5.142, 0.237, 10.627], [3.88, 1.499, 3.006], [9.005, 2.807, 8.385], [6.814, 1.408, 6.382], [3.09, 8.93, 6.494], [1.162, 9.011, 2.281], [0.471, 7.309, 0.345], [2.54, 0.801, 10.732], [5.677, 6.718, 2.941], [7.615, 10.261, 5.119], [10.076, 10.408, 3.344], [7.741, 3.992, 6.095], [10.263, 5.015, 0.138], [2.226, 6.638, 2.277], [6.989, 9.027, 2.236], [0.865, 4.27, 2.341], [6.227, 6.042, 5.399], [9.667, 6.901, 9.17], [4.039, 10.797, 4.985], [10.657, 6.811, 2.892]], "Si": [[8.418, 7.295, 8.197], [0.885, 7.474, 1.889], [6.711, 7.432, 1.943], [4.416, 9.457, 5.774], [2.572, 5.28, 8.504], [0.654, 10.493, 2.678], [3.805, 0.611, 9.754], [7.76, 5.565, 5.672], [5.091, 6.762, 4.454], [10.748, 3.829, 1.129], [1.876, 3.304, 6.129], [9.109, 6.823, 3.344], [1.005, 1.206, 0.027], [6.692, 0.006, 10.175], [10.837, 6.238, 10.101], [3.06, 0.972, 4.293], [4.51, 2.797, 2.315], [6.109, 7.905, 9.95]], "Ta": [[7.382, 10.391, 6.996], [7.302, 2.802, 7.444], [7.623, 2.297, 1.475], [2.299, 5.122, 3.438], [8.217, 9.999, 3.402], [3.025, 8.522, 8.384], [4.964, 3.489, 9.991], [10.346, 1.58, 7.937]]}}, "structure_relaxed_by_dft": {"cubic_cell_side_angstrom": 10.883, "positions_angstrom": {"O": [[1.715, 0.314, 3.672], [6.123, 2.951, 2.48], [6.873, 9.324, 10.14], [4.59, 8.029, 9.472], [9.356, 0.299, 7.08], [6.653, 3.173, 10.824], [0.393, 0.378, 1.288], [7.032, 0.616, 8.683], [4.053, 2.03, 9.096], [3.75, 4.865, 9.53], [9.309, 3.156, 1.57], [8.442, 6.381, 6.937], [6.005, 3.645, 8.27], [2.468, 4.02, 7.388], [4.96, 8.349, 4.824], [3.512, 10.377, 8.747], [8.237, 8.846, 7.746], [7.774, 0.793, 0.247], [1.468, 8.448, 9.032], [6.029, 7.229, 0.573], [0.687, 2.727, 0.195], [3.616, 6.076, 4.548], [3.11, 6.603, 7.681], [3.713, 4.072, 2.973], [7.741, 0.91, 2.762], [8.151, 6.699, 2.023], [0.291, 0.784, 9.475], [2.767, 2.182, 5.311], [4.153, 3.011, 0.728], [8.677, 5.72, 4.406], [1.413, 4.397, 5.006], [0.586, 2.388, 6.692], [8.931, 8.296, 3.929], [1.184, 5.565, 9.186], [5.58, 9.757, 6.88], [7.048, 6.969, 9.079], [5.193, 0.368, 10.669], [3.89, 1.534, 2.943], [9.058, 2.724, 8.377], [6.855, 1.394, 6.363], [3.015, 9.05, 6.474], [1.015, 8.979, 2.373], [0.501, 7.315, 0.359], [2.566, 0.784, 10.857], [5.718, 6.726, 3.025], [7.577, 10.169, 5.162], [10.051, 10.585, 3.412], [7.739, 4.035, 6.1], [10.315, 5.022, 0.096], [2.219, 6.653, 2.312], [7.0, 9.054, 2.314], [0.903, 4.24, 2.289], [6.196, 6.091, 5.487], [9.717, 6.929, 9.172], [4.091, 10.839, 4.924], [10.656, 6.668, 2.869]], "Si": [[8.415, 7.293, 8.269], [0.86, 7.443, 1.919], [6.711, 7.465, 1.996], [4.374, 9.505, 5.768], [2.599, 5.296, 8.419], [0.61, 10.503, 2.705], [3.799, 0.581, 9.832], [7.73, 5.625, 5.709], [5.071, 6.774, 4.502], [10.764, 3.828, 1.091], [1.848, 3.275, 6.096], [9.118, 6.837, 3.321], [1.007, 1.157, 0.035], [6.71, 0.034, 10.184], [0.019, 6.269, 10.086], [3.081, 0.992, 4.232], [4.521, 2.852, 2.286], [6.077, 7.898, 9.998]], "Ta": [[7.349, 10.382, 7.029], [7.362, 2.785, 7.41], [7.616, 2.302, 1.423], [2.287, 5.121, 3.448], [8.214, 10.056, 3.445], [3.056, 8.477, 8.325], [4.918, 3.448, 9.926], [10.384, 1.497, 7.929]]}}, "run_times": ["a learned potential's quench at 7 K/ps in LAMMPS, 4 melts to a run, 4 runs (400 atoms): 3,564 to 3,685 s each on 4 vCPUs (AMD EPYC).", "a learned potential's quench of 6 small cells in LAMMPS (82 atoms): 172 s on 4 vCPUs (AMD EPYC).", "r²SCAN relaxation, 6 runs (82 atoms): 32 to 66 s each on 16 vCPUs (AMD EPYC, Intel Xeon).", "r²SCAN single point, 6 runs (82 atoms): 5 to 8 s each on 16 vCPUs (AMD EPYC).", "HSE06 single point, 6 runs (82 atoms): 13 to 18 s each on 16 vCPUs (AMD EPYC)."]}